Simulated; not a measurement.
{"material": "P2/c ZnWO₄(111) on P2/c InNbO₄(11-1)", "family": "junctions of semiconductors and insulators", "design": {"substrate": "InNbO4", "film": "ZnWO4", "fit": 1}, "method": "One abrupt interface between two stoichiometric slabs in vacuum, at 0 K, with the film strained to the substrate. Each crystal was relaxed beforehand in r²SCAN+rVV10 in VASP. The learned potential PET-MAD ranked its faces and endings, and with D3 chose the arrangement, and but for a ferromagnet set the film's thinning and inner displacements and each slab's far face, which DFT holds as they are. r²SCAN+rVV10 in our DFT code (PAW, 480 eV, dipole correction) relaxed up to 6 Å on each side of the interface, and the same atoms of each slab alone, for up to three pairs of endings. The values are those of the pair with the highest work of separation less what its two cuts cost in the potential. Band edges are those of the unstrained bulk crystals in HSE06, plus any spin–orbit shift from r²SCAN in VASP, lined up by the atoms' potentials in each slab's middle, and followed to the interface along any field there.", "check_against_measurements": {"summary": "The valence offsets were compared with published measurements on 103 pairs, whatever face was measured, and the conduction offsets on 40, many of them derived from measured gaps. They were 0.91 and 0.93 eV off (root mean square). Half of the valence offsets were within 0.38 eV, but 19 missed by over 1 eV, and the worst by 3.9 eV. Sorted afterwards, those with a face that is said to be made neutral by a partly filled plane, or with a warning of a field, did no better than predicting no change, and those with a gap of over 6 eV were about 1.2 eV off. The work and the dipole are unchecked. About a fifth of the library was added after this comparison: most of its magnets, ordered alloys and semimetals, every crystal of over 24 atoms, and those with Pr, Nd or a noble gas.", "properties": {"valence offset": {"bar": "missed, with a mean error in a change of 0.92 eV, against a bar of 0.35 and 1.76 for predicting no change", "least_change_taken_as_resolved": "0.95 eV"}, "conduction offset": {"bar": "missed, with a mean error in a change of 0.70 eV, against a bar of 0.35 and 1.42 for predicting no change", "least_change_taken_as_resolved": "0.95 eV"}}}, "known_limit": "An outer plane is only partly filled on ZnWO₄(111) (which keeps O of a plane of O₂). Such a face's bare levels may be far from a real surface's, and so may the line-up where the crystals hardly bond. The comparison with measurements didn't count these among its partly filled polar planes.", "warnings": ["Nothing tests whether the two crystals would react, or whether this interface could be grown. Other faces, endings or oxygen contents can give very different values."], "substrate": {"formula": "InNbO4", "space_group": "P2/c", "lattice_lengths_A": [4.849, 5.783, 5.146], "face": "(11-1)", "cells_in_the_ending": 1, "outer_planes_before_relaxing": "O₂, O at 0.4 Å, InNbO₂ at 1.0 Å, InNb at 1.4 Å", "hse06_gap_eV": 4.87, "spin_orbit_coupling_included": true, "bare_ionisation_energy_eV": 8.46, "bare_electron_affinity_eV": 3.59}, "film": {"formula": "ZnWO4", "space_group": "P2/c", "lattice_lengths_A": [4.661, 5.689, 4.908], "face": "(111)", "cells_in_the_ending": 1, "outer_planes_before_relaxing": "O, O₂ at 0.8 Å, ZnWO at 1.4 Å, ZnWO at 1.7 Å", "hse06_gap_eV": 4.35, "spin_orbit_coupling_included": true, "bare_ionisation_energy_eV": 8.73, "bare_electron_affinity_eV": 4.38}, "fit": "1 cell of ZnWO₄(111) on 1 of InNbO₄(11-1), with [10-1] along [101], in 47.6 Å² and 156 atoms; the film is strained by +3.2% and +2.6% in the plane and −2.7% along its normal", "values": {"valence_offset_eV": 0.18, "conduction_offset_eV": -0.34, "work_of_separation_J_per_m2": 1.06, "shortest_distance_across_A": 2.07, "interface_dipole_eV": 0.45, "alignment": "straddling (type I), with the lower conduction edge in ZnWO₄ and the higher valence edge in ZnWO₄"}, "standard_errors": {}, "definitions": {"valence_offset_eV": "The film's valence edge less the substrate's.", "conduction_offset_eV": "The film's conduction edge less the substrate's.", "work_of_separation_J_per_m2": "The energy to part the interface into two relaxed slabs, with the film still strained.", "shortest_distance_across_A": "The shortest distance between an atom of the substrate and one of the film.", "interface_dipole_eV": "How far joining raises the film's levels against the substrate's, from where a common vacuum level puts them."}, "search": ["the learned potential PET-MAD, with D3's dispersion, relaxed 32 placings, and has a work of separation of 1.00 J/m² for this one", "InNbO₄ ends, before relaxing and in one cell of its face, in O₂, O at 0.4 Å, InNbO₂ at 1.0 Å, InNb at 1.4 Å", "ZnWO₄ ends, before relaxing and in one cell of its face, in O, O₂ at 0.8 Å, ZnWO at 1.4 Å, ZnWO at 1.7 Å"], "other_endings": [], "bonding": "shortest distance across 2.07 Å (W–O, the film's atom first); contacts within 1.17 times their covalent radii and 0.7 Å of both atoms' shortest: W–O 2.1 per nm² at 2.07 Å, Zn–O 2.1 per nm² at 2.07 Å, O–In 2.1 per nm² at 2.18 Å, O–Nb 2.1 per nm² at 2.22 Å", "structure": {"cell_A": [[7.008, 0.0, 0.0], [3.292, 6.792, 0.0], [0.0, 0.0, 51.2]], "symbols": "O O O Nb In O O In Nb O O O O O O Nb In O O In Nb O O O O O O Nb In O O In Nb O O O O O O Nb In O O In Nb O O O O O O Nb In O O In Nb O O O O O O Nb In O O In Nb O O O O O O Zn W O O W Zn O O O O O O Zn W O O W Zn O O O O O O Zn W O O W Zn O O O O O O Zn W O O W Zn O O O O O O Zn W O O W Zn O O O O O O Zn W O O W Zn O O O O O O Zn W O O W Zn O O O", "substrate_atoms": 72, "positions_from_the_learned_potential_A": [[1.98, 0.88, 6.57], [4.65, 0.94, 6.69], [7.06, 2.97, 6.8], [6.76, 6.6, 7.53], [5.08, 2.92, 7.4], [3.01, 3.46, 7.38], [5.28, 5.14, 7.39], [3.29, 5.56, 7.94], [1.47, 2.26, 7.69], [8.17, 5.49, 8.26], [7.16, 0.76, 8.59], [2.97, 0.9, 8.92], [5.29, 2.72, 9.51], [8.08, 2.82, 9.63], [3.44, 4.84, 9.96], [6.75, 1.39, 10.42], [8.35, 4.74, 10.43], [6.28, 5.28, 10.57], [5.33, 0.17, 10.71], [3.25, 0.68, 10.96], [4.88, 4.05, 10.9], [1.13, 0.58, 11.41], [3.44, 2.64, 11.66], [6.27, 2.74, 11.82], [8.59, 4.57, 12.56], [4.41, 4.67, 12.72], [6.73, 6.74, 12.98], [3.0, 3.24, 13.49], [4.64, 6.62, 13.5], [6.27, 0.35, 13.63], [1.58, 2.04, 13.78], [6.5, 2.55, 13.91], [8.15, 5.93, 13.92], [4.41, 2.44, 14.43], [6.74, 4.5, 14.69], [2.55, 4.6, 14.85], [4.88, 6.44, 15.59], [7.7, 6.54, 15.75], [6.73, 1.81, 16.01], [6.29, 5.11, 16.52], [4.64, 1.7, 16.53], [2.56, 2.21, 16.66], [4.87, 3.9, 16.81], [2.79, 4.42, 16.94], [1.14, 1.01, 16.95], [7.71, 4.31, 17.47], [10.03, 6.37, 17.72], [5.84, 6.47, 17.88], [4.89, 1.54, 18.61], [7.71, 1.6, 18.79], [3.0, 3.68, 19.03], [6.27, 0.17, 19.54], [7.91, 3.57, 19.51], [5.84, 4.09, 19.72], [8.13, 5.78, 19.85], [6.05, 6.28, 20.0], [4.41, 2.87, 19.99], [3.96, 6.14, 20.51], [3.07, 1.43, 20.75], [5.83, 1.52, 20.89], [8.22, 3.48, 21.58], [4.02, 3.48, 21.84], [6.28, 5.48, 22.19], [2.62, 2.02, 22.63], [4.19, 5.45, 22.63], [9.12, 5.89, 22.99], [1.09, 0.93, 22.69], [5.94, 1.21, 22.96], [7.69, 4.53, 23.02], [3.92, 1.12, 23.57], [6.53, 3.03, 23.68], [2.24, 3.42, 23.91], [3.28, 0.16, 44.63], [0.98, 1.91, 43.7], [3.09, 3.74, 43.91], [6.98, 0.2, 42.91], [8.46, 3.52, 43.18], [6.73, 4.31, 43.45], [8.65, 5.87, 43.06], [6.83, 6.46, 43.03], [4.8, 3.94, 43.05], [4.91, 5.99, 42.57], [3.64, 1.22, 42.17], [6.42, 1.53, 41.6], [1.76, 3.39, 41.45], [4.59, 3.76, 41.06], [6.76, 5.56, 40.88], [3.37, 2.0, 40.37], [4.98, 5.4, 40.38], [3.1, 5.91, 40.37], [1.66, 0.71, 40.09], [6.85, 1.28, 39.9], [8.48, 4.75, 40.01], [4.95, 1.06, 39.46], [7.07, 2.94, 39.3], [2.82, 3.21, 38.84], [5.23, 5.09, 38.65], [7.98, 5.37, 38.16], [6.81, 0.47, 38.02], [6.6, 3.7, 37.5], [4.9, 0.25, 37.59], [3.12, 0.79, 37.49], [4.96, 2.48, 37.18], [3.18, 3.02, 37.08], [4.77, 6.36, 37.17], [8.27, 2.81, 36.65], [3.38, 4.69, 36.51], [6.14, 4.97, 36.02], [5.25, 0.06, 35.83], [1.0, 0.34, 35.34], [3.12, 2.23, 35.2], [2.91, 5.46, 34.68], [1.21, 2.01, 34.77], [6.43, 2.56, 34.67], [8.28, 4.24, 34.36], [6.49, 4.78, 34.26], [4.79, 1.33, 34.35], [4.58, 4.57, 33.83], [6.7, 6.45, 33.69], [9.45, 6.73, 33.2], [1.56, 1.82, 33.01], [4.32, 2.1, 32.52], [6.44, 3.99, 32.38], [2.94, 0.43, 31.86], [4.52, 3.77, 31.95], [2.74, 4.32, 31.85], [4.58, 6.0, 31.54], [9.81, 6.54, 31.44], [8.11, 3.09, 31.53], [7.89, 6.33, 31.01], [6.72, 1.42, 30.87], [2.47, 1.7, 30.38], [4.87, 3.56, 30.18], [7.64, 3.84, 29.72], [9.75, 5.72, 29.6], [6.25, 2.11, 29.01], [7.86, 5.52, 29.13], [6.05, 6.07, 29.0], [4.6, 0.91, 28.67], [2.74, 1.39, 28.64], [4.37, 4.81, 28.77], [0.92, 1.16, 28.19], [3.04, 3.01, 27.92], [6.07, 3.4, 27.5], [8.25, 5.34, 27.41], [3.88, 5.58, 27.08], [2.76, 0.63, 26.56], [2.77, 3.13, 25.89], [0.89, 0.27, 26.16], [6.08, 0.92, 25.73], [7.99, 2.32, 25.86], [6.32, 3.28, 25.73], [7.75, 6.64, 25.99], [4.59, 3.26, 25.34], [7.04, 4.91, 25.14], [4.49, 6.2, 24.66]], "relaxed_positions_A": [[1.98, 0.88, 6.57], [4.65, 0.94, 6.69], [7.06, 2.97, 6.8], [6.76, 6.6, 7.53], [5.08, 2.92, 7.4], [3.01, 3.46, 7.38], [5.28, 5.14, 7.39], [3.29, 5.56, 7.94], [1.47, 2.26, 7.69], [8.17, 5.49, 8.26], [7.16, 0.76, 8.59], [2.97, 0.9, 8.92], [5.29, 2.72, 9.51], [8.08, 2.82, 9.63], [3.44, 4.84, 9.96], [6.75, 1.39, 10.42], [8.35, 4.74, 10.43], [6.28, 5.28, 10.57], [5.33, 0.17, 10.71], [3.25, 0.68, 10.96], [4.88, 4.05, 10.9], [1.13, 0.58, 11.41], [3.44, 2.64, 11.66], [6.27, 2.74, 11.82], [8.59, 4.57, 12.56], [4.41, 4.67, 12.72], [6.73, 6.74, 12.98], [3.0, 3.24, 13.49], [4.64, 6.62, 13.5], [6.27, 0.35, 13.63], [1.58, 2.04, 13.78], [6.5, 2.55, 13.91], [8.15, 5.93, 13.92], [4.41, 2.44, 14.43], [6.74, 4.5, 14.69], [2.55, 4.6, 14.85], [4.88, 6.44, 15.59], [7.7, 6.54, 15.75], [6.73, 1.81, 16.01], [6.29, 5.11, 16.52], [4.64, 1.7, 16.53], [2.56, 2.21, 16.66], [4.87, 3.9, 16.81], [2.79, 4.42, 16.94], [1.14, 1.01, 16.95], [7.71, 4.31, 17.47], [10.03, 6.37, 17.72], [5.84, 6.47, 17.88], [4.89, 1.53, 18.61], [7.71, 1.6, 18.79], [3.01, 3.68, 19.04], [6.28, 0.18, 19.55], [7.92, 3.57, 19.52], [5.84, 4.09, 19.71], [8.14, 5.79, 19.86], [6.05, 6.28, 20.01], [4.42, 2.87, 19.99], [3.96, 6.14, 20.52], [3.06, 1.44, 20.75], [5.84, 1.53, 20.9], [8.22, 3.48, 21.59], [4.03, 3.47, 21.84], [6.28, 5.48, 22.19], [2.61, 2.02, 22.63], [4.18, 5.45, 22.64], [9.11, 5.89, 23.0], [1.09, 0.93, 22.71], [5.93, 1.21, 22.97], [7.68, 4.54, 23.03], [3.91, 1.12, 23.58], [6.52, 3.04, 23.69], [2.26, 3.43, 23.9], [3.27, 0.16, 44.64], [0.97, 1.92, 43.7], [3.08, 3.75, 43.91], [6.97, 0.21, 42.92], [8.45, 3.52, 43.19], [6.72, 4.31, 43.45], [8.64, 5.87, 43.07], [6.82, 6.47, 43.03], [4.79, 3.95, 43.06], [4.9, 6.0, 42.57], [3.63, 1.23, 42.17], [6.41, 1.54, 41.61], [1.75, 3.4, 41.46], [4.58, 3.77, 41.07], [6.75, 5.56, 40.88], [3.36, 2.01, 40.38], [4.97, 5.41, 40.39], [3.09, 5.92, 40.38], [1.65, 0.71, 40.1], [6.84, 1.29, 39.91], [8.47, 4.76, 40.01], [4.94, 1.06, 39.46], [7.06, 2.95, 39.3], [2.81, 3.22, 38.85], [5.22, 5.1, 38.65], [7.97, 5.38, 38.17], [6.8, 0.47, 38.03], [6.59, 3.71, 37.51], [4.89, 0.26, 37.6], [3.11, 0.8, 37.49], [4.95, 2.49, 37.19], [3.17, 3.03, 37.08], [4.76, 6.37, 37.18], [8.26, 2.82, 36.66], [3.37, 4.7, 36.51], [6.13, 4.98, 36.03], [5.24, 0.07, 35.84], [0.99, 0.35, 35.35], [3.11, 2.23, 35.21], [2.9, 5.47, 34.69], [1.2, 2.02, 34.78], [6.42, 2.56, 34.68], [8.27, 4.25, 34.37], [6.48, 4.79, 34.27], [4.78, 1.34, 34.36], [4.57, 4.58, 33.84], [6.69, 6.46, 33.69], [9.44, 6.74, 33.21], [1.55, 1.83, 33.02], [4.31, 2.11, 32.53], [6.43, 4.0, 32.39], [2.93, 0.44, 31.87], [4.51, 3.78, 31.96], [2.73, 4.32, 31.86], [4.57, 6.01, 31.55], [9.8, 6.55, 31.45], [8.1, 3.1, 31.54], [7.88, 6.34, 31.02], [6.71, 1.43, 30.88], [2.46, 1.71, 30.39], [4.86, 3.57, 30.19], [7.64, 3.85, 29.72], [9.74, 5.74, 29.6], [6.23, 2.11, 29.02], [7.86, 5.52, 29.13], [6.04, 6.08, 29.01], [4.59, 0.91, 28.66], [2.73, 1.4, 28.65], [4.36, 4.83, 28.78], [0.91, 1.16, 28.19], [3.03, 3.01, 27.93], [6.08, 3.4, 27.5], [8.24, 5.35, 27.41], [3.88, 5.59, 27.09], [2.75, 0.63, 26.57], [2.77, 3.13, 25.89], [0.89, 0.27, 26.16], [6.09, 0.93, 25.72], [8.0, 2.32, 25.86], [6.33, 3.29, 25.73], [7.74, 6.66, 25.99], [4.59, 3.28, 25.36], [7.06, 4.91, 25.13], [4.49, 6.19, 24.67]], "largest_force_eV_per_A": 0.017}, "run_times": ["structure search with the learned potential PET-MAD and D3 (156 atoms): 595 s on 16 vCPUs (AMD EPYC).", "r²SCAN+rVV10 potentials and edges of a bulk crystal in our DFT code, 2 runs (12 atoms): 7 to 11 s each on 16 vCPUs (AMD EPYC, Intel Xeon).", "HSE06 band edges of a bulk crystal in our DFT code, 2 runs (12 atoms): 9 to 10 s each on 16 vCPUs (AMD EPYC).", "r²SCAN+rVV10 relaxation of a slab in our DFT code, 3 runs (72 to 156 atoms): 65 to 786 s each on 16 vCPUs (AMD EPYC, Intel Xeon).", "r²SCAN+rVV10 single point of a slab in our DFT code, 3 runs (72 to 156 atoms): 38 to 523 s each on 16 vCPUs (AMD EPYC, Intel Xeon)."]}